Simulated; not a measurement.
{"material": "P2₁/m Nb₂Se₃(10-1) on Aea2 Si₂CN₄(100)", "family": "metals on semiconductors and insulators", "design": {"substrate": "Si2CN4", "film": "Nb2Se3", "fit": 1}, "method": "One abrupt interface between two stoichiometric slabs in vacuum, at 0 K, with the film strained to the substrate. Indices are on the axes of each space group's standard setting. Each crystal was relaxed beforehand in r²SCAN+rVV10 in VASP. The learned potential PET-MAD ranked its faces and endings, and with D3 chose the arrangement, and but for magnetic metals and some other magnets set the film's thinning and inner displacements and each slab's far face, which DFT holds as they are. r²SCAN+rVV10 in our DFT code (PAW, 480 eV, dipole correction) relaxed up to 6 Å on each side of the interface, and the same atoms of each slab alone, for up to three pairs of endings. The values are those of the pair with the highest work of separation less the cost of its two cuts, which is the potential's less what the bare slabs gain in DFT. Band edges are those of the unstrained bulk crystals in HSE06, plus any spin–orbit shift from r²SCAN in VASP, lined up by the atoms' potentials in each slab's middle, and followed to the interface along any field there.", "check_against_measurements": {"summary": "The barriers were compared with published measurements on 249 pairs, whatever face was measured and with a pair's two barriers related by its measured gap, and were 0.45 eV off for electrons and 0.53 for holes (root mean square), with the largest misses on wide gaps. Their differences between two substrates under one metal beat predicting none, though for electrons only narrowly without the gaps of over 5 eV, but those between two metals on one substrate didn't: they were 0.44 eV off against 0.38, though 70% of those measured at 0.2 eV or more had the right sign. The works were compared with those of 62 pairs, mostly from liquid drops on ceramics or glass and then raised by 28% (the median by which the solid metals' calculated surface energies exceed their liquids' measured surface tensions), and were 0.76 J/m² too high on average, most of all on nitrides, SiC and diamond, and their differences were worse than predicting none (1.04 against 0.54 J/m²). The dipole is unchecked. Where two metals' barriers were calculated to differ by 0.65 eV or more, the measured difference was typically a third of that, so a ranking of metals is the calculation's, and may not hold in real contacts. The 25 electron barriers that were calculated at 0.6 eV or less, with 1.5 eV or more for holes, were 0.5 eV too low on average. About a fifth of the library was added after this comparison: most of its magnets, ordered alloys and semimetals, every crystal of over 24 atoms, and those with Pr, Nd or a noble gas. Eleven electron barriers with those metals, seven of them Cr's, were then 0.77 eV off, or 0.43 without Cr on BN, which was 2.2 eV too low. Three more were stopped unfinished.", "properties": {"electron barrier": {"bar": "missed, with an error in a change of substrate of 0.63 eV, against a bar of 0.40 and 1.31 for predicting no change", "least_change_taken_as_resolved": "0.65 eV"}, "hole barrier": {"bar": "missed, with an error in a change of substrate of 0.80 eV, against a bar of 0.40 and 1.71 for predicting no change", "least_change_taken_as_resolved": "0.8 eV"}}, "failed": {"a barrier's change between two metals on one substrate": "an error of 0.44 eV, against a bar of 0.40 and 0.38 for predicting no change", "work of separation": "an error in a change of 1.04 J/m², against a bar of 0.45 and 0.54 for predicting no change"}}, "known_limit": "Against measurements of liquid metals on crystals with a gap, this method's works of separation did worse than predicting no change. They are those of ideal, clean faces, and can be many times the measured ones, above all on diamond, SiC and nitrides. Our DFT code often warns that a k-mesh, which is shifted off Γ, lacks the crystal's symmetry. For 107 bulk crystals with that warning, the HSE06 gaps were within 0.1 eV of VASP's. Its effect on the slabs is untested.", "warnings": ["Nothing tests how far the two crystals would react in time, or whether this interface could be grown. Other faces, endings or oxygen contents can give very different values."], "substrate": {"formula": "Si2CN4", "space_group": "Aea2", "lattice_lengths_A": [5.447, 13.937, 4.835], "face": "(100)", "cells_in_the_ending": 1, "outer_planes_before_relaxing": "SiN, CN₂ at 0.7 Å, SiN at 1.3 Å, SiN at 2.8 Å", "on_the_relaxed_bare_face": "each element's outermost atom lies at a depth of 0.0 Å for N, 0.4 Å for C and 0.5 Å for Si", "hse06_gap_eV": 5.77, "r2scan_rvv10_gap_without_spin_orbit_coupling_eV": 4.9, "spin_orbit_coupling_included": false, "bare_ionisation_energy_eV": 7.69, "bare_electron_affinity_eV": 1.92}, "film": {"formula": "Nb2Se3", "space_group": "P2_1/m", "lattice_lengths_A": [6.554, 3.453, 9.237], "face": "(10-1)", "cells_in_the_ending": 1, "outer_planes_before_relaxing": "Se₂, NbSe at 0.6 Å, Nb₂ at 1.8 Å, NbSe at 3.1 Å", "on_the_relaxed_bare_face": "each element's outermost atom lies at a depth of 0.0 Å for Se and 1.0 Å for Nb", "note": "The lattice lengths are the unstrained crystal's, and the bare levels the strained film's.", "bare_work_function_eV": 4.86}, "fit": "3 cells of Nb₂Se₃(10-1) on 3 of Si₂CN₄(100), with [010] along [01-3], in 101.1 Å² and 207 atoms; the film is strained by +1.8% and −3.8% in the plane and +0.9% along its normal", "values": {"electron_barrier_eV": 3.69, "hole_barrier_eV": 2.08, "work_of_separation_J_per_m2": 0.54, "shortest_distance_across_A": 2.24, "interface_dipole_eV": -0.74}, "standard_errors": {}, "definitions": {"electron_barrier_eV": "The substrate's conduction edge less the Fermi level.", "hole_barrier_eV": "The Fermi level less the substrate's valence edge.", "work_of_separation_J_per_m2": "The energy to part the interface into two relaxed slabs, with the film still strained.", "shortest_distance_across_A": "The shortest distance between an atom of the substrate and one of the film.", "interface_dipole_eV": "How far joining raises the film's levels against the substrate's, from where a common vacuum level puts them."}, "search": ["the learned potential PET-MAD, with D3's dispersion, relaxed 32 placings, and has a work of separation of 0.64 J/m² for this one", "Si₂CN₄ ends, before relaxing and in one cell of its face, in SiN, CN₂ at 0.7 Å, SiN at 1.3 Å, SiN at 2.8 Å", "Nb₂Se₃ ends, before relaxing and in one cell of its face, in Se₂, NbSe at 0.6 Å, Nb₂ at 1.8 Å, NbSe at 3.1 Å"], "other_endings": [], "bonding": "shortest distance across 2.24 Å (Nb–N, the film's atom first); contacts within 1.17 times their covalent radii and 0.7 Å of both atoms' shortest: Nb–N 2.0 per nm² at 2.24–2.49 Å, Se–Si 3.0 per nm² at 2.41–2.57 Å", "structure": {"cell_A": [[7.253, 6.968, 0.0], [-7.253, 6.968, 0.0], [0.0, 0.0, 43.2]], "symbols": "N Si N C N Si N N Si N C N Si N N Si N C N Si N N Si N C N Si N N Si N C N Si N N Si N C N Si N N Si N C N Si N N Si N C N Si N N Si N C N Si N N Si N C N Si N N Si N C N Si N N Si N C N Si N N Si N C N Si N N Si N C N Si N N Si N C N Si N N Si N C N Si N N Si N C N Si N N Si N C N Si N N Si N C N Si N N Si N C N Si N N Si N C N Si N Se Se Se Nb Nb Nb Nb Se Se Se Se Se Se Nb Nb Nb Nb Se Se Se Se Se Se Nb Nb Nb Nb Se Se Se Se Se Se Nb Nb Nb Nb Se Se Se Se Se Se Nb Nb Nb Nb Se Se Se Se Se Se Nb Nb Nb Nb Se Se Se", "substrate_atoms": 147, "positions_from_the_learned_potential_A": [[1.68, 9.65, 7.06], [0.19, 9.3, 7.55], [-0.53, 7.8, 7.48], [-0.29, 6.6, 7.51], [-4.99, 5.42, 7.54], [2.4, 10.76, 8.07], [-0.75, 10.46, 8.35], [1.68, 10.71, 9.69], [0.0, 11.07, 9.81], [-0.27, 12.73, 9.99], [2.2, 6.93, 10.29], [2.19, 8.1, 10.57], [2.42, 9.76, 10.91], [-0.75, 10.16, 11.07], [1.68, 10.14, 12.42], [0.01, 9.78, 12.58], [-0.27, 8.16, 12.96], [-0.24, 6.97, 13.1], [-5.11, 5.77, 13.25], [2.42, 11.12, 13.63], [-0.74, 10.77, 13.78], [1.68, 10.77, 15.15], [0.01, 11.12, 15.3], [-0.27, 12.74, 15.69], [2.18, 6.97, 15.83], [2.14, 8.16, 15.97], [2.42, 9.78, 16.35], [-0.74, 10.14, 16.51], [1.68, 10.14, 17.87], [0.01, 9.78, 18.03], [-0.27, 8.16, 18.41], [-0.24, 6.97, 18.55], [-5.11, 5.77, 18.69], [2.42, 11.12, 19.08], [-0.74, 10.77, 19.23], [1.68, 10.73, 20.6], [0.02, 11.15, 20.74], [-0.16, 12.8, 21.05], [2.18, 6.98, 21.4], [2.1, 8.15, 21.7], [2.41, 9.82, 21.88], [-0.73, 10.28, 22.03], [1.64, 10.43, 23.38], [-0.03, 10.03, 23.6], [-0.12, 8.36, 23.94], [-0.08, 7.18, 23.77], [-5.34, 5.97, 24.86], [2.56, 11.36, 24.48], [-0.86, 10.87, 24.83], [-3.15, 9.65, 7.06], [-4.64, 9.3, 7.55], [-5.37, 7.8, 7.48], [-5.12, 6.6, 7.51], [4.68, 5.42, 7.54], [-2.44, 10.76, 8.07], [1.66, 3.5, 8.35], [-3.16, 10.71, 9.69], [2.42, 4.1, 9.81], [2.15, 5.76, 9.99], [-2.63, 6.93, 10.29], [-2.65, 8.1, 10.57], [-2.41, 9.76, 10.91], [1.67, 3.19, 11.07], [-3.15, 10.14, 12.42], [2.42, 2.82, 12.58], [-5.11, 8.16, 12.96], [-5.08, 6.97, 13.1], [4.56, 5.77, 13.25], [-2.41, 11.12, 13.63], [1.68, 3.8, 13.78], [-3.15, 10.77, 15.15], [2.42, 4.15, 15.3], [2.14, 5.77, 15.69], [-2.66, 6.97, 15.83], [-2.69, 8.16, 15.97], [-2.41, 9.78, 16.35], [1.68, 3.17, 16.51], [-3.15, 10.14, 17.87], [2.42, 2.82, 18.03], [-5.11, 8.16, 18.41], [-5.08, 6.97, 18.55], [4.56, 5.77, 18.69], [-2.41, 11.12, 19.08], [1.68, 3.8, 19.23], [-3.15, 10.76, 20.6], [2.43, 4.17, 20.73], [2.19, 5.81, 21.13], [-2.58, 6.97, 21.27], [-2.5, 8.16, 21.43], [-2.37, 9.8, 21.8], [1.69, 3.09, 21.85], [-3.14, 10.13, 23.31], [2.43, 2.87, 23.4], [-5.0, 8.09, 23.72], [-5.15, 7.04, 24.24], [4.54, 5.91, 23.82], [-2.43, 11.3, 24.37], [1.77, 3.93, 24.47], [-0.73, 2.68, 7.06], [-2.22, 2.33, 7.55], [4.3, 7.8, 7.48], [4.55, 6.6, 7.51], [-0.15, 5.42, 7.54], [-0.02, 3.79, 8.07], [-3.17, 3.5, 8.35], [-0.74, 3.74, 9.69], [-2.42, 4.1, 9.81], [-2.69, 5.76, 9.99], [7.04, 6.93, 10.29], [-0.23, 1.13, 10.57], [0.0, 2.79, 10.91], [-3.16, 3.19, 11.07], [-0.74, 3.17, 12.42], [-2.41, 2.82, 12.58], [4.56, 8.16, 12.96], [4.59, 6.97, 13.1], [-0.27, 5.77, 13.25], [0.01, 4.15, 13.63], [-3.15, 3.8, 13.78], [-0.74, 3.8, 15.15], [-2.41, 4.15, 15.3], [-2.69, 5.77, 15.69], [7.01, 6.97, 15.83], [-0.27, 1.2, 15.97], [0.01, 2.82, 16.35], [-3.15, 3.17, 16.51], [-0.74, 3.17, 17.87], [-2.41, 2.82, 18.03], [4.56, 8.16, 18.41], [4.59, 6.97, 18.55], [-0.27, 5.77, 18.69], [0.01, 4.15, 19.08], [-3.15, 3.8, 19.23], [-0.75, 3.8, 20.59], [-2.42, 4.16, 20.74], [-2.72, 5.79, 21.13], [7.02, 7.0, 21.29], [-0.37, 1.2, 21.56], [-0.01, 2.83, 21.81], [-3.16, 3.16, 21.94], [-0.72, 3.31, 23.33], [-2.41, 3.02, 23.51], [4.62, 8.32, 23.93], [4.61, 7.12, 23.89], [-0.11, 5.98, 23.58], [0.26, 4.45, 24.19], [-3.1, 4.16, 24.52], [-1.55, 2.07, 36.03], [-5.16, 7.99, 36.14], [-4.19, 4.74, 35.62], [-1.67, 4.56, 35.17], [0.68, 2.25, 34.43], [-5.96, 6.41, 34.27], [-3.63, 4.13, 33.11], [-1.07, 3.9, 32.84], [-0.14, 0.69, 32.6], [-3.86, 6.72, 32.45], [-3.53, 4.02, 30.18], [0.07, 3.06, 30.17], [-6.25, 6.78, 29.75], [-3.73, 6.62, 29.54], [-1.34, 4.34, 28.5], [-0.66, 1.47, 28.33], [-5.61, 6.15, 27.32], [-3.06, 5.98, 27.12], [-2.16, 2.7, 26.76], [1.43, 1.74, 26.72], [0.87, 4.4, 36.03], [-2.74, 10.31, 36.14], [-1.77, 7.07, 35.62], [0.74, 6.88, 35.17], [3.09, 4.57, 34.43], [-3.54, 8.74, 34.27], [-1.21, 6.45, 33.11], [1.34, 6.23, 32.84], [2.28, 3.02, 32.6], [-1.44, 9.04, 32.45], [-1.09, 6.39, 30.21], [2.48, 5.4, 30.0], [-3.86, 9.17, 29.78], [-1.32, 8.97, 29.46], [1.06, 6.72, 28.34], [1.57, 3.77, 28.29], [-3.24, 8.48, 27.43], [-0.73, 8.3, 27.01], [0.15, 5.02, 26.6], [3.87, 4.04, 26.55], [3.29, 6.72, 36.03], [-0.33, 12.63, 36.14], [0.65, 9.39, 35.62], [3.16, 9.21, 35.17], [5.51, 6.9, 34.43], [-1.13, 11.06, 34.27], [1.2, 8.78, 33.11], [3.76, 8.55, 32.84], [4.7, 5.34, 32.6], [0.98, 11.37, 32.45], [1.29, 8.69, 30.16], [4.86, 7.7, 30.05], [-1.41, 11.49, 29.6], [1.13, 11.25, 29.36], [3.32, 8.86, 28.4], [4.09, 6.18, 28.18], [-0.76, 10.85, 27.15], [1.77, 10.55, 26.84], [2.65, 7.35, 26.43], [6.28, 6.47, 26.62]], "relaxed_positions_A": [[1.68, 9.65, 7.06], [0.19, 9.3, 7.55], [-0.53, 7.8, 7.48], [-0.29, 6.6, 7.51], [-4.99, 5.42, 7.54], [2.4, 10.76, 8.07], [-0.75, 10.46, 8.35], [1.68, 10.71, 9.69], [0.0, 11.07, 9.81], [-0.27, 12.73, 9.99], [2.2, 6.93, 10.29], [2.19, 8.1, 10.57], [2.42, 9.76, 10.91], [-0.75, 10.16, 11.07], [1.68, 10.14, 12.42], [0.01, 9.78, 12.58], [-0.27, 8.16, 12.96], [-0.24, 6.97, 13.1], [-5.11, 5.77, 13.25], [2.42, 11.12, 13.63], [-0.74, 10.77, 13.78], [1.68, 10.77, 15.15], [0.01, 11.12, 15.3], [-0.27, 12.74, 15.69], [2.18, 6.97, 15.83], [2.14, 8.16, 15.97], [2.42, 9.78, 16.35], [-0.74, 10.14, 16.51], [1.68, 10.14, 17.87], [0.01, 9.78, 18.03], [-0.27, 8.16, 18.41], [-0.24, 6.97, 18.55], [-5.11, 5.77, 18.69], [2.42, 11.12, 19.08], [-0.74, 10.77, 19.23], [1.68, 10.73, 20.6], [0.02, 11.16, 20.74], [-0.16, 12.81, 21.04], [2.16, 6.98, 21.41], [2.08, 8.15, 21.72], [2.41, 9.82, 21.89], [-0.73, 10.29, 22.03], [1.64, 10.41, 23.39], [-0.04, 10.03, 23.61], [-0.19, 8.37, 23.97], [-0.11, 7.18, 23.82], [-5.33, 5.95, 24.86], [2.56, 11.33, 24.51], [-0.87, 10.87, 24.84], [-3.15, 9.65, 7.06], [-4.64, 9.3, 7.55], [-5.37, 7.8, 7.48], [-5.12, 6.6, 7.51], [4.68, 5.42, 7.54], [-2.44, 10.76, 8.07], [1.66, 3.5, 8.35], [-3.16, 10.71, 9.69], [2.42, 4.1, 9.81], [2.15, 5.76, 9.99], [-2.63, 6.93, 10.29], [-2.65, 8.1, 10.57], [-2.41, 9.76, 10.91], [1.67, 3.19, 11.07], [-3.15, 10.14, 12.42], [2.42, 2.82, 12.58], [-5.11, 8.16, 12.96], [-5.08, 6.97, 13.1], [4.56, 5.77, 13.25], [-2.41, 11.12, 13.63], [1.68, 3.8, 13.78], [-3.15, 10.77, 15.15], [2.42, 4.15, 15.3], [2.14, 5.77, 15.69], [-2.66, 6.97, 15.83], [-2.69, 8.16, 15.97], [-2.41, 9.78, 16.35], [1.68, 3.17, 16.51], [-3.15, 10.14, 17.87], [2.42, 2.82, 18.03], [-5.11, 8.16, 18.41], [-5.08, 6.97, 18.55], [4.56, 5.77, 18.69], [-2.41, 11.12, 19.08], [1.68, 3.8, 19.23], [-3.15, 10.77, 20.6], [2.43, 4.17, 20.74], [2.17, 5.81, 21.13], [-2.59, 6.97, 21.27], [-2.51, 8.17, 21.4], [-2.37, 9.8, 21.8], [1.69, 3.08, 21.86], [-3.14, 10.12, 23.31], [2.42, 2.85, 23.41], [-5.03, 8.09, 23.74], [-5.16, 7.03, 24.25], [4.52, 5.9, 23.85], [-2.46, 11.29, 24.38], [1.79, 3.9, 24.49], [-0.73, 2.68, 7.06], [-2.22, 2.33, 7.55], [4.3, 7.8, 7.48], [4.55, 6.6, 7.51], [-0.15, 5.42, 7.54], [-0.02, 3.79, 8.07], [-3.17, 3.5, 8.35], [-0.74, 3.74, 9.69], [-2.42, 4.1, 9.81], [-2.69, 5.76, 9.99], [7.04, 6.93, 10.29], [-0.23, 1.13, 10.57], [0.0, 2.79, 10.91], [-3.16, 3.19, 11.07], [-0.74, 3.17, 12.42], [-2.41, 2.82, 12.58], [4.56, 8.16, 12.96], [4.59, 6.97, 13.1], [-0.27, 5.77, 13.25], [0.01, 4.15, 13.63], [-3.15, 3.8, 13.78], [-0.74, 3.8, 15.15], [-2.41, 4.15, 15.3], [-2.69, 5.77, 15.69], [7.01, 6.97, 15.83], [-0.27, 1.2, 15.97], [0.01, 2.82, 16.35], [-3.15, 3.17, 16.51], [-0.74, 3.17, 17.87], [-2.41, 2.82, 18.03], [4.56, 8.16, 18.41], [4.59, 6.97, 18.55], [-0.27, 5.77, 18.69], [0.01, 4.15, 19.08], [-3.15, 3.8, 19.23], [-0.75, 3.8, 20.59], [-2.43, 4.15, 20.75], [-2.72, 5.79, 21.13], [7.0, 7.01, 21.3], [-0.4, 1.21, 21.56], [-0.01, 2.83, 21.81], [-3.16, 3.16, 21.95], [-0.72, 3.31, 23.34], [-2.41, 3.02, 23.52], [4.61, 8.32, 23.95], [4.59, 7.12, 23.9], [-0.09, 5.98, 23.66], [0.27, 4.43, 24.22], [-3.09, 4.15, 24.54], [-1.55, 2.09, 36.13], [-5.16, 8.01, 36.24], [-4.19, 4.77, 35.72], [-1.68, 4.58, 35.27], [0.67, 2.27, 34.53], [-5.97, 6.43, 34.37], [-3.64, 4.15, 33.2], [-1.08, 3.92, 32.94], [-0.14, 0.71, 32.7], [-3.86, 6.74, 32.54], [-3.54, 4.07, 30.25], [-0.03, 3.04, 30.18], [-6.26, 6.77, 29.76], [-3.71, 6.66, 29.61], [-1.34, 4.51, 28.6], [-0.79, 1.3, 28.37], [-5.68, 6.14, 27.32], [-3.1, 6.0, 27.18], [-2.11, 2.79, 26.82], [1.39, 1.75, 26.76], [0.87, 4.42, 36.13], [-2.75, 10.33, 36.24], [-1.78, 7.09, 35.72], [0.74, 6.9, 35.27], [3.09, 4.6, 34.53], [-3.55, 8.76, 34.37], [-1.22, 6.47, 33.2], [1.34, 6.25, 32.94], [2.28, 3.04, 32.7], [-1.44, 9.06, 32.54], [-1.1, 6.42, 30.36], [2.48, 5.43, 30.03], [-3.9, 9.2, 29.87], [-1.39, 8.92, 29.55], [0.87, 6.67, 28.5], [1.55, 3.75, 28.4], [-3.3, 8.51, 27.5], [-0.76, 8.32, 27.11], [0.18, 4.98, 26.67], [3.86, 4.06, 26.58], [3.28, 6.74, 36.13], [-0.33, 12.65, 36.24], [0.64, 9.41, 35.72], [3.16, 9.23, 35.27], [5.51, 6.92, 34.53], [-1.13, 11.08, 34.37], [1.2, 8.8, 33.2], [3.76, 8.57, 32.94], [4.69, 5.36, 32.7], [0.98, 11.39, 32.54], [1.28, 8.7, 30.2], [4.78, 7.73, 30.16], [-1.39, 11.47, 29.58], [1.15, 11.23, 29.35], [3.39, 8.93, 28.43], [4.24, 6.2, 28.21], [-0.74, 10.93, 27.08], [1.77, 10.55, 26.83], [2.63, 7.33, 26.59], [6.27, 6.52, 26.53]], "largest_force_eV_per_A": 0.043}, "run_times": ["structure search with the learned potential PET-MAD and D3 (207 atoms): 597 s on 16 vCPUs (Intel Xeon).", "r²SCAN+rVV10 potentials and edges of a bulk crystal in our DFT code (14 atoms): 5 s on 16 vCPUs (AMD EPYC).", "HSE06 band edges of a bulk crystal in our DFT code (14 atoms): 16 s on 16 vCPUs (AMD EPYC).", "r²SCAN+rVV10 relaxation of a slab in our DFT code, 3 runs (60 to 207 atoms): 67 to 863 s each on 16 vCPUs (AMD EPYC).", "r²SCAN+rVV10 single point of a slab in our DFT code, 3 runs (60 to 207 atoms): 35 to 516 s each on 16 vCPUs (AMD EPYC)."]}